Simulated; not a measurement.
{"material": "Fm-3m PbSe(110) on F-43m GaP(110)", "family": "junctions of semiconductors and insulators", "design": {"substrate": "GaP", "film": "PbSe", "fit": 1}, "method": "One abrupt interface between two stoichiometric slabs in vacuum, at 0 K, with the film strained to the substrate. Indices are on the axes of each space group's standard setting. Each crystal was relaxed beforehand in r²SCAN+rVV10 in VASP. The learned potential PET-MAD ranked its faces and endings, and with D3 chose the arrangement, and but for magnetic metals and some other magnets set the film's thinning and inner displacements and each slab's far face, which DFT holds as they are. r²SCAN+rVV10 in our DFT code (PAW, 480 eV, dipole correction) relaxed up to 6 Å on each side of the interface, and the same atoms of each slab alone, for up to three pairs of endings. The values are those of the pair with the highest work of separation less the cost of its two cuts, which is the potential's less what the bare slabs gain in DFT. Band edges are those of the unstrained bulk crystals in HSE06, plus any spin–orbit shift, lined up by the atoms' potentials in each slab's middle, and followed to the interface along any field there. The spin–orbit shifts of PbSe are HSE06's own, on that build. They're how far the whole zone's edges move, against the mean potential, when the coupling is turned on. The spin–orbit shifts of GaP are from r²SCAN in VASP.", "check_against_measurements": {"summary": "The valence offsets were compared with published measurements on 103 pairs, whatever face was measured, and the conduction offsets on 40, many of them derived from measured gaps. They were 0.91 and 0.93 eV off (root mean square). Half of the valence offsets were within 0.38 eV, but 19 missed by over 1 eV, and the worst by 3.9 eV. Sorted afterwards, those with a face that is said to be made neutral by a partly filled plane, or with a warning of a field, did no better than predicting no change, and those with a gap of over 6 eV were about 1.2 eV off. The work and the dipole are unchecked. About a fifth of the library was added after this comparison: most of its magnets, ordered alloys and semimetals, every crystal of over 24 atoms, and those with Pr, Nd or a noble gas.", "properties": {"valence offset": {"bar": "missed, with a mean error in a change of 0.92 eV, against a bar of 0.35 and 1.76 for predicting no change", "least_change_taken_as_resolved": "0.95 eV"}, "conduction offset": {"bar": "missed, with a mean error in a change of 0.70 eV, against a bar of 0.35 and 1.42 for predicting no change", "least_change_taken_as_resolved": "0.95 eV"}}}, "known_limit": "Our DFT code often warns that a k-mesh, which is shifted off Γ, lacks the crystal's symmetry. For 107 bulk crystals with that warning, the HSE06 gaps were within 0.1 eV of VASP's. Its effect on the slabs is untested.", "warnings": ["Nothing tests how far the two crystals would react in time, or whether this interface could be grown. Other faces, endings or oxygen contents can give very different values."], "caution": "Some of these results are doubtful; see the notes after them.", "substrate": {"formula": "GaP", "space_group": "F-43m", "lattice_lengths_A": [5.434, 5.434, 5.434], "face": "(110)", "cells_in_the_ending": 1, "outer_planes_before_relaxing": "GaP, GaP at 1.9 Å", "on_the_relaxed_bare_face": "each element's outermost atom lies at a depth of 0.0 Å for P and 0.6 Å for Ga", "hse06_gap_eV": 2.21, "r2scan_rvv10_gap_without_spin_orbit_coupling_eV": 1.79, "spin_orbit_coupling_included": true, "bare_ionisation_energy_eV": 5.75, "bare_electron_affinity_eV": 3.54}, "film": {"formula": "PbSe", "space_group": "Fm-3m", "lattice_lengths_A": [6.145, 6.145, 6.145], "face": "(110)", "cells_in_the_ending": 1, "outer_planes_before_relaxing": "PbSe, PbSe at 2.2 Å", "on_the_relaxed_bare_face": "each element's outermost atom lies at a depth of 0.0 Å for Se and 0.1 Å for Pb", "note": "The lattice lengths are the unstrained crystal's, and the bare levels the strained film's.", "hse06_gap_eV": 0.15, "r2scan_rvv10_gap_without_spin_orbit_coupling_eV": 0.57, "spin_orbit_coupling_included": true, "bare_ionisation_energy_eV": 4.68, "bare_electron_affinity_eV": 4.52}, "fit": "3 cells of PbSe(110) on 4 of GaP(110), with [1-1-2] along [1-10], in 83.5 Å² and 146 atoms; the film is strained by +2.1% and +2.1% in the plane and −1.8% along its normal", "values": {"valence_offset_eV": 0.29, "conduction_offset_eV": -1.76, "work_of_separation_J_per_m2": 0.47, "shortest_distance_across_A": 2.47, "interface_dipole_eV": -0.78, "alignment": "straddling (type I), with the lower conduction edge in PbSe and the higher valence edge in PbSe"}, "standard_errors": {}, "definitions": {"valence_offset_eV": "The film's valence edge less the substrate's.", "conduction_offset_eV": "The film's conduction edge less the substrate's.", "work_of_separation_J_per_m2": "The energy to part the interface into two relaxed slabs, with the film still strained.", "shortest_distance_across_A": "The shortest distance between an atom of the substrate and one of the film.", "interface_dipole_eV": "How far joining raises the film's levels against the substrate's, from where a common vacuum level puts them."}, "search": ["the learned potential PET-MAD, with D3's dispersion, relaxed 32 placings, and has a work of separation of 0.45 J/m² for this one", "GaP ends, before relaxing and in one cell of its face, in GaP, GaP at 1.9 Å", "PbSe ends, before relaxing and in one cell of its face, in PbSe, PbSe at 2.2 Å"], "other_endings": [], "bonding": "shortest distance across 2.47 Å (Se–Ga, the film's atom first); contacts within 1.17 times their covalent radii and 0.7 Å of both atoms' shortest: Se–Ga 2.4 per nm² at 2.47–2.50 Å, Pb–P 2.4 per nm² at 2.81–2.93 Å", "structure": {"cell_A": [[7.685, 0.0, 0.0], [0.0, 10.869, 0.0], [0.0, 0.0, 56.0]], "symbols": "Ga P Ga P Ga P Ga P Ga P Ga P Ga P Ga P Ga P Ga P Ga P Ga P Ga P Ga P Ga P Ga P Ga P Ga P Ga P Ga P Ga P Ga P Ga P Ga P Ga P Ga P Ga P Ga P Ga P Ga P Ga P Ga P Ga P Ga P Ga P Ga P Ga P Ga P Ga P Ga P Pb Se Pb Se Pb Se Pb Se Pb Se Pb Se Pb Se Pb Se Pb Se Pb Se Pb Se Pb Se Pb Se Pb Se Pb Se Pb Se Pb Se Pb Se Pb Se Pb Se Pb Se Pb Se Pb Se Pb Se Pb Se Pb Se Pb Se Pb Se Pb Se Pb Se Pb Se Pb Se Pb Se", "substrate_atoms": 80, "positions_from_the_learned_potential_A": [[1.92, 2.34, 7.91], [7.68, 1.2, 7.31], [7.68, 0.0, 9.36], [1.92, 4.08, 9.44], [1.92, 2.7, 11.37], [7.68, 1.34, 11.33], [0.0, 0.0, 13.27], [1.92, 4.08, 13.27], [1.92, 2.72, 15.19], [0.0, 1.36, 15.19], [0.0, 0.0, 17.11], [1.92, 4.08, 17.11], [1.92, 2.72, 19.03], [0.0, 1.36, 19.03], [0.01, 10.87, 20.96], [1.93, 4.06, 20.97], [1.87, 2.77, 22.97], [0.02, 1.32, 22.89], [0.02, 10.77, 24.77], [1.85, 4.02, 25.0], [1.92, 7.77, 7.91], [7.68, 6.64, 7.31], [7.68, 5.44, 9.36], [1.92, 9.51, 9.44], [1.92, 8.14, 11.37], [7.68, 6.77, 11.33], [0.0, 5.43, 13.27], [1.92, 9.51, 13.27], [1.92, 8.15, 15.19], [0.0, 6.79, 15.19], [0.0, 5.43, 17.11], [1.92, 9.51, 17.11], [1.92, 8.15, 19.03], [0.0, 6.79, 19.03], [0.01, 5.41, 20.91], [1.93, 9.49, 20.97], [1.96, 8.12, 22.89], [7.67, 6.85, 22.78], [0.0, 5.15, 24.3], [1.95, 9.38, 24.88], [5.76, 2.34, 7.91], [3.84, 1.2, 7.31], [3.84, 0.0, 9.36], [5.76, 4.08, 9.44], [5.77, 2.7, 11.37], [3.84, 1.34, 11.33], [3.84, 0.0, 13.27], [5.76, 4.08, 13.27], [5.76, 2.72, 15.19], [3.84, 1.36, 15.19], [3.84, 0.0, 17.11], [5.76, 4.08, 17.11], [5.76, 2.72, 19.03], [3.84, 1.36, 19.03], [3.83, 0.01, 20.93], [5.76, 4.06, 20.96], [5.78, 2.65, 22.87], [3.8, 1.4, 22.86], [3.91, 10.51, 24.36], [5.75, 3.99, 24.8], [5.76, 7.77, 7.91], [3.84, 6.64, 7.31], [3.84, 5.44, 9.36], [5.76, 9.51, 9.44], [5.77, 8.14, 11.37], [3.84, 6.77, 11.33], [3.84, 5.43, 13.27], [5.76, 9.51, 13.27], [5.76, 8.15, 15.19], [3.84, 6.79, 15.19], [3.84, 5.43, 17.11], [5.76, 9.51, 17.11], [5.76, 8.15, 19.03], [3.84, 6.79, 19.03], [3.85, 5.43, 20.98], [5.76, 9.53, 20.92], [5.74, 8.21, 22.85], [3.87, 6.77, 22.92], [3.8, 5.33, 24.82], [5.8, 9.36, 24.87], [3.7, 0.39, 48.64], [6.56, 9.23, 48.69], [0.04, 0.26, 46.79], [5.17, 2.07, 46.77], [3.8, 0.32, 44.41], [6.57, 9.22, 44.41], [0.07, 0.24, 42.36], [5.19, 2.05, 42.36], [3.91, 0.24, 40.22], [6.47, 9.3, 40.22], [0.07, 0.24, 38.09], [5.19, 2.05, 38.09], [3.91, 0.24, 35.96], [6.47, 9.3, 35.96], [0.07, 0.24, 33.82], [5.19, 2.05, 33.82], [3.95, 0.29, 31.78], [6.4, 9.31, 31.82], [0.11, 0.2, 29.48], [5.11, 2.07, 29.36], [4.23, 0.02, 27.52], [6.44, 9.24, 27.91], [6.27, 4.01, 48.64], [1.44, 1.99, 48.69], [2.6, 3.88, 46.79], [0.04, 5.69, 46.77], [6.36, 3.94, 44.41], [1.45, 1.98, 44.41], [2.63, 3.86, 42.36], [0.07, 5.67, 42.36], [6.47, 3.86, 40.22], [1.35, 2.05, 40.22], [2.63, 3.86, 38.09], [0.07, 5.67, 38.09], [6.47, 3.86, 35.96], [1.35, 2.05, 35.96], [2.63, 3.86, 33.82], [0.07, 5.67, 33.82], [6.66, 3.85, 31.63], [1.4, 2.16, 31.73], [2.75, 4.1, 29.32], [0.1, 5.75, 29.61], [6.87, 3.51, 27.32], [0.66, 1.21, 26.8], [1.14, 7.63, 48.64], [4.0, 5.61, 48.69], [5.16, 7.51, 46.79], [2.61, 9.31, 46.77], [1.24, 7.57, 44.41], [4.01, 5.6, 44.41], [5.19, 7.49, 42.36], [2.63, 9.3, 42.36], [1.35, 7.49, 40.22], [3.91, 5.67, 40.22], [5.19, 7.49, 38.09], [2.63, 9.3, 38.09], [1.35, 7.49, 35.96], [3.91, 5.67, 35.96], [5.19, 7.49, 33.82], [2.63, 9.3, 33.82], [1.32, 7.4, 31.66], [3.74, 5.51, 31.62], [5.3, 7.43, 29.63], [2.62, 9.32, 29.29], [1.51, 7.66, 27.18], [3.94, 6.1, 27.22]], "relaxed_positions_A": [[1.92, 2.34, 7.91], [7.68, 1.2, 7.31], [7.68, 0.0, 9.36], [1.92, 4.08, 9.44], [1.92, 2.7, 11.37], [7.68, 1.34, 11.33], [0.0, 0.0, 13.27], [1.92, 4.08, 13.27], [1.92, 2.72, 15.19], [0.0, 1.36, 15.19], [0.0, 0.0, 17.11], [1.92, 4.08, 17.11], [1.92, 2.72, 19.03], [0.0, 1.36, 19.03], [0.01, 10.87, 20.97], [1.93, 4.06, 20.98], [1.86, 2.78, 22.99], [0.02, 1.32, 22.91], [0.02, 10.77, 24.8], [1.87, 4.02, 25.02], [1.92, 7.77, 7.91], [7.68, 6.64, 7.31], [7.68, 5.44, 9.36], [1.92, 9.51, 9.44], [1.92, 8.14, 11.37], [7.68, 6.77, 11.33], [0.0, 5.43, 13.27], [1.92, 9.51, 13.27], [1.92, 8.15, 15.19], [0.0, 6.79, 15.19], [0.0, 5.43, 17.11], [1.92, 9.51, 17.11], [1.92, 8.15, 19.03], [0.0, 6.79, 19.03], [0.0, 5.41, 20.92], [1.92, 9.49, 20.97], [1.96, 8.12, 22.91], [7.66, 6.85, 22.8], [0.0, 5.15, 24.33], [1.94, 9.38, 24.89], [5.76, 2.34, 7.91], [3.84, 1.2, 7.31], [3.84, 0.0, 9.36], [5.76, 4.08, 9.44], [5.77, 2.7, 11.37], [3.84, 1.34, 11.33], [3.84, 0.0, 13.27], [5.76, 4.08, 13.27], [5.76, 2.72, 15.19], [3.84, 1.36, 15.19], [3.84, 0.0, 17.11], [5.76, 4.08, 17.11], [5.76, 2.72, 19.03], [3.84, 1.36, 19.03], [3.83, 0.01, 20.94], [5.76, 4.06, 20.97], [5.79, 2.66, 22.88], [3.8, 1.4, 22.88], [3.9, 10.5, 24.36], [5.74, 3.99, 24.83], [5.76, 7.77, 7.91], [3.84, 6.64, 7.31], [3.84, 5.44, 9.36], [5.76, 9.51, 9.44], [5.77, 8.14, 11.37], [3.84, 6.77, 11.33], [3.84, 5.43, 13.27], [5.76, 9.51, 13.27], [5.76, 8.15, 15.19], [3.84, 6.79, 15.19], [3.84, 5.43, 17.11], [5.76, 9.51, 17.11], [5.76, 8.15, 19.03], [3.84, 6.79, 19.03], [3.84, 5.43, 20.98], [5.76, 9.53, 20.93], [5.72, 8.2, 22.87], [3.86, 6.76, 22.94], [3.8, 5.33, 24.85], [5.8, 9.36, 24.89], [3.69, 0.4, 48.61], [6.55, 9.24, 48.65], [0.03, 0.27, 46.75], [5.16, 2.08, 46.73], [3.79, 0.33, 44.37], [6.56, 9.23, 44.38], [0.06, 0.25, 42.32], [5.18, 2.06, 42.32], [3.9, 0.25, 40.19], [6.46, 9.31, 40.19], [0.06, 0.25, 38.05], [5.18, 2.06, 38.05], [3.9, 0.25, 35.92], [6.46, 9.31, 35.92], [0.06, 0.25, 33.78], [5.18, 2.06, 33.78], [3.96, 0.28, 31.76], [6.39, 9.32, 31.78], [0.14, 0.19, 29.47], [5.11, 2.09, 29.34], [4.24, 0.01, 27.51], [6.47, 9.22, 27.9], [6.25, 4.02, 48.61], [1.42, 2.0, 48.65], [2.59, 3.89, 46.75], [0.03, 5.7, 46.73], [6.35, 3.95, 44.37], [1.44, 1.99, 44.38], [2.62, 3.87, 42.32], [0.06, 5.68, 42.32], [6.46, 3.87, 40.19], [1.34, 2.06, 40.19], [2.62, 3.87, 38.05], [0.06, 5.68, 38.05], [6.46, 3.87, 35.92], [1.34, 2.06, 35.92], [2.62, 3.87, 33.78], [0.06, 5.68, 33.78], [6.66, 3.85, 31.62], [1.39, 2.17, 31.68], [2.74, 4.08, 29.32], [0.11, 5.73, 29.57], [6.85, 3.51, 27.36], [0.67, 1.22, 26.79], [1.13, 7.64, 48.61], [3.99, 5.62, 48.65], [5.15, 7.52, 46.75], [2.59, 9.32, 46.73], [1.23, 7.58, 44.37], [4.0, 5.61, 44.38], [5.18, 7.49, 42.32], [2.62, 9.31, 42.32], [1.34, 7.49, 40.19], [3.9, 5.68, 40.19], [5.18, 7.49, 38.05], [2.62, 9.31, 38.05], [1.34, 7.49, 35.92], [3.9, 5.68, 35.92], [5.18, 7.49, 33.78], [2.62, 9.31, 33.78], [1.35, 7.4, 31.64], [3.73, 5.52, 31.59], [5.33, 7.42, 29.63], [2.6, 9.29, 29.27], [1.48, 7.63, 27.19], [3.94, 6.1, 27.23]], "largest_force_eV_per_A": 0.042}, "notes_on_the_results": {"warnings": ["Spin–orbit coupling may close or invert PbSe's gap, so its edges may be out by a few tenths of an eV.", "The joined cell has rearranged, moving an atom of Se in PbSe by 1.2 Å, and another search could end elsewhere.", "The comparison with measurements had no search of the whole zone, and took every spin–orbit shift from r²SCAN, so it doesn't test how the edges of PbSe are found here."]}, "run_times": ["structure search with the learned potential PET-MAD and D3 (146 atoms): 373 s on 16 vCPUs (AMD EPYC).", "r²SCAN+rVV10 potentials and edges of a bulk crystal in our DFT code, 2 runs (2 atoms): 3 to 4 s each on 16 vCPUs (AMD EPYC).", "HSE06 band edges of a bulk crystal in our DFT code, 2 runs (2 atoms): 6 to 8 s each on 16 vCPUs (AMD EPYC, Intel Xeon).", "r²SCAN+rVV10 relaxation of a slab in our DFT code, 3 runs (66 to 146 atoms): 35 to 199 s each on 16 vCPUs (AMD EPYC).", "r²SCAN+rVV10 single point of a slab in our DFT code, 3 runs (66 to 146 atoms): 30 to 572 s each on 16 vCPUs (AMD EPYC, Intel Xeon).", "HSE06 band edges of GaP, at listed points and over the zone, in our DFT code (2 atoms): 10 s on 16 vCPUs (AMD EPYC).", "HSE06 band edges of PbSe, at listed points and over the zone, in our DFT code (2 atoms): 9 s on 16 vCPUs (Intel Xeon).", "HSE06 band edges of PbSe over the zone, without and with spin–orbit coupling, each started from r²SCAN, in our DFT code (2 atoms): 41 s on 16 vCPUs (Intel Xeon)."]}